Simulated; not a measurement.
{"material": "amorphous Al₇₁Si₂₀Ti₉ oxide", "family": "silicate, aluminate and oxynitride glasses", "design": {"Al": 71, "Mg": 0, "Sr": 0, "La": 0, "Y": 0, "Sc": 0, "Ta": 0, "Ti": 9, "nitrogen": 0}, "nominal_atomic_percent": {"Al": 26.84, "Si": 7.56, "Ti": 3.4, "O": 62.19}, "method": "One small cell of this glass, which a learned potential quenched from the melt. r²SCAN in the DFT code relaxed the atoms without spin, in a cell whose volume the potential had set, and HSE06 was run on the result. A gap lies between a cell's highest filled and lowest empty levels at Γ, so tail and defect states count. The formation energy is from the elements' crystals and O₂ and N₂ molecules, with no correction. The quench is many orders of magnitude faster than any real melt's, and the glass has no hydrogen or pores, so a deposited film may be denser or lighter. This composition may crystallise or unmix when it is really melted.", "check_against_measurements": "None of these values has been checked against measurements.", "atoms_in_the_cell": {"Al": 22, "O": 51, "Si": 7, "Ti": 2}, "shows_crystalline_order": false, "formation_energy_ev_per_atom": -3.068, "r2scan_gap_ev": 3.877, "hse06_gap_ev": 5.25, "relaxation": {"converged": true, "steps": 7, "energy_change_ev": -0.098, "largest_force_left_ev_per_angstrom": 0.037}, "structure_from_the_learned_potential": {"cubic_cell_side_angstrom": 10.033, "positions_angstrom": {"Al": [[9.656, 4.242, 4.82], [8.063, 1.577, 9.225], [2.692, 8.644, 4.304], [1.216, 8.909, 2.195], [3.808, 1.016, 9.908], [2.515, 3.605, 5.283], [3.931, 5.387, 0.943], [0.76, 9.232, 6.579], [4.698, 8.14, 8.967], [3.242, 2.738, 2.504], [3.512, 1.251, 5.647], [6.172, 4.796, 2.377], [7.661, 0.369, 6.0], [1.795, 2.206, 7.61], [5.989, 2.51, 0.759], [4.3, 8.054, 1.524], [0.376, 1.139, 4.583], [3.107, 6.775, 6.371], [4.957, 8.865, 5.872], [4.07, 5.77, 3.867], [8.167, 4.707, 0.028], [6.494, 4.457, 5.552]], "O": [[1.731, 0.797, 6.294], [4.84, 6.376, 2.351], [6.752, 6.109, 6.017], [6.775, 8.799, 5.858], [7.29, 1.246, 7.59], [4.279, 8.024, 7.274], [5.916, 3.348, 6.755], [3.187, 2.747, 6.672], [7.607, 5.555, 1.602], [0.98, 9.875, 0.846], [9.397, 0.123, 5.789], [6.369, 8.566, 9.317], [3.156, 4.59, 2.539], [0.091, 4.923, 3.278], [1.815, 7.999, 5.797], [3.865, 9.333, 10.01], [4.205, 6.906, 0.077], [3.351, 2.398, 4.222], [4.286, 1.86, 1.369], [0.361, 7.385, 2.203], [2.989, 5.741, 7.764], [1.219, 3.723, 8.159], [2.313, 5.019, 0.189], [5.702, 9.009, 1.878], [3.889, 9.796, 4.805], [6.936, 1.289, 4.712], [4.124, 7.353, 4.864], [5.288, 4.228, 0.914], [1.247, 9.791, 3.772], [9.538, 5.123, 6.28], [4.95, 0.76, 6.685], [2.868, 8.292, 2.546], [5.528, 4.705, 4.071], [2.253, 1.241, 9.052], [9.168, 1.762, 3.461], [0.833, 2.945, 5.108], [8.89, 7.519, 6.765], [9.736, 1.328, 9.011], [2.884, 5.289, 5.155], [9.775, 4.406, 0.588], [6.805, 2.916, 2.454], [8.135, 8.407, 1.327], [7.103, 0.769, 0.477], [0.587, 6.262, 8.448], [7.436, 3.12, 9.794], [1.586, 2.649, 1.951], [5.109, 1.947, 9.032], [8.137, 5.606, 8.588], [8.164, 7.331, 4.113], [0.801, 9.129, 8.293], [7.931, 3.7, 4.68]], "Si": [[5.736, 1.949, 7.501], [7.683, 2.313, 3.722], [7.66, 7.369, 5.666], [6.818, 9.174, 0.731], [1.784, 5.156, 8.637], [9.274, 6.068, 7.555], [0.877, 0.263, 9.372]], "Ti": [[1.041, 4.343, 1.766], [8.679, 7.015, 2.372]]}}, "structure_relaxed_by_dft": {"cubic_cell_side_angstrom": 10.033, "positions_angstrom": {"Al": [[9.67, 4.263, 4.81], [8.064, 1.567, 9.248], [2.693, 8.651, 4.297], [1.185, 8.92, 2.202], [3.8, 1.024, 9.9], [2.515, 3.617, 5.285], [3.928, 5.376, 0.941], [0.784, 9.238, 6.577], [4.672, 8.14, 8.96], [3.235, 2.743, 2.498], [3.529, 1.259, 5.632], [6.183, 4.823, 2.377], [7.671, 0.362, 6.009], [1.811, 2.217, 7.584], [5.989, 2.52, 0.773], [4.286, 8.047, 1.532], [0.395, 1.165, 4.595], [3.101, 6.778, 6.357], [4.961, 8.855, 5.851], [4.071, 5.761, 3.85], [8.187, 4.704, 0.045], [6.516, 4.454, 5.557]], "O": [[1.751, 0.798, 6.276], [4.847, 6.376, 2.343], [6.742, 6.107, 6.053], [6.781, 8.794, 5.861], [7.281, 1.223, 7.606], [4.267, 8.038, 7.257], [5.943, 3.334, 6.755], [3.208, 2.749, 6.658], [7.632, 5.559, 1.611], [0.968, 9.88, 0.843], [9.41, 0.126, 5.805], [6.343, 8.565, 9.332], [3.175, 4.585, 2.528], [0.144, 4.891, 3.272], [1.816, 8.006, 5.772], [3.857, 9.344, 10.006], [4.189, 6.916, 0.089], [3.35, 2.412, 4.22], [4.283, 1.867, 1.362], [0.308, 7.409, 2.228], [2.982, 5.74, 7.741], [1.223, 3.728, 8.12], [2.319, 5.001, 0.173], [5.667, 9.024, 1.894], [3.903, 9.804, 4.783], [6.947, 1.293, 4.732], [4.127, 7.361, 4.851], [5.313, 4.238, 0.917], [1.261, 9.813, 3.768], [9.53, 5.145, 6.272], [4.943, 0.756, 6.689], [2.826, 8.255, 2.543], [5.546, 4.72, 4.078], [2.244, 1.258, 9.039], [9.172, 1.742, 3.473], [0.83, 2.949, 5.148], [8.867, 7.521, 6.807], [9.724, 1.28, 8.983], [2.88, 5.298, 5.131], [9.795, 4.345, 0.56], [6.806, 2.901, 2.473], [8.104, 8.436, 1.329], [7.08, 0.772, 0.491], [0.584, 6.252, 8.455], [7.438, 3.116, 9.799], [1.581, 2.632, 1.956], [5.104, 1.952, 9.024], [8.128, 5.584, 8.593], [8.145, 7.296, 4.144], [0.881, 9.118, 8.285], [7.943, 3.707, 4.677]], "Si": [[5.737, 1.94, 7.501], [7.699, 2.311, 3.731], [7.663, 7.355, 5.693], [6.769, 9.182, 0.738], [1.782, 5.154, 8.631], [9.27, 6.064, 7.573], [0.89, 0.259, 9.363]], "Ti": [[1.043, 4.324, 1.751], [8.634, 7.067, 2.378]]}}, "run_times": ["a learned potential's quench at 7 K/ps in LAMMPS, 4 melts to a run, 4 runs (402 atoms): 3,470 to 3,536 s each on 4 vCPUs (AMD EPYC).", "a learned potential's quench of 6 small cells in LAMMPS (82 atoms): 202 s on 4 vCPUs (AMD EPYC).", "r²SCAN relaxation, 6 runs (82 atoms): 18 to 73 s each on 16 vCPUs (AMD EPYC, Intel Xeon).", "r²SCAN single point, 6 runs (82 atoms): 6 to 11 s each on 16 vCPUs (AMD EPYC, Intel Xeon).", "HSE06 single point, 6 runs (82 atoms): 11 to 30 s each on 16 vCPUs (AMD EPYC, Intel Xeon)."]}